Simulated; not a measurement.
{"material": "Pnnm NiSb₂(010) on I4/mmm Sr₂ZnN₂(001)", "family": "metals on semiconductors and insulators", "design": {"substrate": "Sr2ZnN2", "film": "NiSb2", "fit": 1}, "method": "One abrupt interface between two stoichiometric slabs in vacuum, at 0 K, with the film strained to the substrate. Indices are on the axes of each space group's standard setting. Each crystal was relaxed beforehand in r²SCAN+rVV10 in VASP. The learned potential PET-MAD ranked its faces and endings, and with D3 chose the arrangement, and but for magnetic metals and some other magnets set the film's thinning and inner displacements and each slab's far face, which DFT holds as they are. r²SCAN+rVV10 in our DFT code (PAW, 480 eV, dipole correction) relaxed up to 6 Å on each side of the interface, and the same atoms of each slab alone, for up to three pairs of endings. The values are those of the pair with the highest work of separation less the cost of its two cuts, which is the potential's less what the bare slabs gain in DFT. Band edges are those of the unstrained bulk crystals in HSE06, plus any spin–orbit shift from r²SCAN in VASP, lined up by the atoms' potentials in each slab's middle, and followed to the interface along any field there.", "check_against_measurements": {"summary": "The barriers were compared with published measurements on 249 pairs, whatever face was measured and with a pair's two barriers related by its measured gap, and were 0.45 eV off for electrons and 0.53 for holes (root mean square), with the largest misses on wide gaps. Their differences between two substrates under one metal beat predicting none, though for electrons only narrowly without the gaps of over 5 eV, but those between two metals on one substrate didn't: they were 0.44 eV off against 0.38, though 70% of those measured at 0.2 eV or more had the right sign. The works were compared with those of 62 pairs, mostly from liquid drops on ceramics or glass and then raised by 28% (the median by which the solid metals' calculated surface energies exceed their liquids' measured surface tensions), and were 0.76 J/m² too high on average, most of all on nitrides, SiC and diamond, and their differences were worse than predicting none (1.04 against 0.54 J/m²). The dipole is unchecked. Where two metals' barriers were calculated to differ by 0.65 eV or more, the measured difference was typically a third of that, so a ranking of metals is the calculation's, and may not hold in real contacts. The 25 electron barriers that were calculated at 0.6 eV or less, with 1.5 eV or more for holes, were 0.5 eV too low on average. About a fifth of the library was added after this comparison: most of its magnets, ordered alloys and semimetals, every crystal of over 24 atoms, and those with Pr, Nd or a noble gas. Eleven electron barriers with those metals, seven of them Cr's, were then 0.77 eV off, or 0.43 without Cr on BN, which was 2.2 eV too low. Three more were stopped unfinished.", "properties": {"electron barrier": {"bar": "missed, with an error in a change of substrate of 0.63 eV, against a bar of 0.40 and 1.31 for predicting no change", "least_change_taken_as_resolved": "0.65 eV"}, "hole barrier": {"bar": "missed, with an error in a change of substrate of 0.80 eV, against a bar of 0.40 and 1.71 for predicting no change", "least_change_taken_as_resolved": "0.8 eV"}}, "failed": {"a barrier's change between two metals on one substrate": "an error of 0.44 eV, against a bar of 0.40 and 0.38 for predicting no change", "work of separation": "an error in a change of 1.04 J/m², against a bar of 0.45 and 0.54 for predicting no change"}}, "known_limit": "Against measurements of liquid metals on crystals with a gap, this method's works of separation did worse than predicting no change. They are those of ideal, clean faces, and can be many times the measured ones, above all on diamond, SiC and nitrides. Our DFT code often warns that a k-mesh, which is shifted off Γ, lacks the crystal's symmetry. For 107 bulk crystals with that warning, the HSE06 gaps were within 0.1 eV of VASP's. Its effect on the slabs is untested.", "warnings": ["Nothing tests how far the two crystals would react in time, or whether this interface could be grown. Other faces, endings or oxygen contents can give very different values."], "caution": "Some of these results are doubtful; see the notes after them.", "substrate": {"formula": "Sr2ZnN2", "space_group": "I4/mmm", "lattice_lengths_A": [3.841, 3.841, 12.784], "face": "(001)", "cells_in_the_ending": 1, "outer_planes_before_relaxing": "SrN, Zn at 2.0 Å", "on_the_relaxed_bare_face": "each element's outermost atom lies at a depth of 0.0 Å for Sr, 0.2 Å for N and 2.1 Å for Zn", "hse06_gap_eV": 1.62, "r2scan_rvv10_gap_without_spin_orbit_coupling_eV": 1.08, "spin_orbit_coupling_included": true, "bare_ionisation_energy_eV": 2.22, "bare_electron_affinity_eV": 0.6}, "film": {"formula": "NiSb2", "space_group": "Pnnm", "lattice_lengths_A": [5.172, 6.294, 3.848], "face": "(010)", "cells_in_the_ending": 1, "outer_planes_before_relaxing": "Sb, Ni at 0.9 Å, Sb at 1.8 Å", "on_the_relaxed_bare_face": "each element's outermost atom lies at a depth of 0.0 Å for Sb and 1.1 Å for Ni", "note": "The lattice lengths are the unstrained crystal's, and the bare levels the strained film's.", "bare_work_function_eV": 4.73}, "fit": "3 cells of NiSb₂(010) on 4 of Sr₂ZnN₂(001), with [001] along [010], in 59.0 Å² and 116 atoms; the film is strained by −0.2% and −1.0% in the plane and +0.7% along its normal", "values": {"electron_barrier_eV": 0.76, "hole_barrier_eV": 0.86, "work_of_separation_J_per_m2": 1.09, "shortest_distance_across_A": 2.12, "interface_dipole_eV": 3.37}, "standard_errors": {}, "definitions": {"electron_barrier_eV": "The substrate's conduction edge less the Fermi level.", "hole_barrier_eV": "The Fermi level less the substrate's valence edge.", "work_of_separation_J_per_m2": "The energy to part the interface into two relaxed slabs, with the film still strained.", "shortest_distance_across_A": "The shortest distance between an atom of the substrate and one of the film.", "interface_dipole_eV": "How far joining raises the film's levels against the substrate's, from where a common vacuum level puts them."}, "search": ["the learned potential PET-MAD, with D3's dispersion, relaxed 32 placings, and has a work of separation of 1.06 J/m² for this one", "Sr₂ZnN₂ ends, before relaxing and in one cell of its face, in SrN, Zn at 2.0 Å", "NiSb₂ ends, before relaxing and in one cell of its face, in Sb, Ni at 0.9 Å, Sb at 1.8 Å"], "other_endings": [], "bonding": "shortest distance across 2.12 Å (Sb–N, the film's atom first); contacts within 1.17 times their covalent radii and 0.7 Å of both atoms' shortest: Sb–N 3.4 per nm² at 2.12–2.15 Å, Ni–Sr 6.8 per nm² at 3.13–3.71 Å, Sb–Sr 3.4 per nm² at 3.24 Å", "structure": {"cell_A": [[3.841, 0.0, 0.0], [0.0, 15.365, 0.0], [0.0, 0.0, 50.4]], "symbols": "Sr N Zn N Sr Sr N Zn N Sr Sr N Zn N Sr Sr N Zn N Sr Sr N Zn N Sr Sr N Zn N Sr Sr N Zn N Sr Sr N Zn N Sr Sr N Zn N Sr Sr N Zn N Sr Sr N Zn N Sr Sr N Zn N Sr Sr N Zn N Sr Sr N Zn N Sr Sr N Zn N Sr Sr N Zn N Sr Sb Ni Sb Sb Ni Sb Sb Ni Sb Sb Ni Sb Sb Ni Sb Sb Ni Sb Sb Ni Sb Sb Ni Sb Sb Ni Sb Sb Ni Sb Sb Ni Sb Sb Ni Sb", "substrate_atoms": 80, "positions_from_the_learned_potential_A": [[0.01, 3.84, 6.78], [1.92, 1.92, 7.07], [1.92, 1.92, 8.89], [1.92, 1.92, 10.71], [3.84, 3.84, 10.89], [1.92, 1.92, 13.24], [3.84, 3.84, 13.43], [3.84, 3.84, 15.26], [3.84, 3.84, 17.09], [1.92, 1.92, 17.28], [3.84, 3.84, 19.63], [1.92, 1.92, 19.83], [1.92, 1.92, 21.65], [1.92, 1.92, 23.48], [3.84, 3.84, 23.67], [1.92, 1.93, 25.95], [0.0, 3.85, 26.11], [3.83, 15.36, 27.87], [3.82, 0.01, 29.66], [1.91, 1.88, 29.92], [0.01, 7.68, 6.78], [1.92, 5.76, 7.07], [1.92, 5.76, 8.89], [1.92, 5.76, 10.71], [3.84, 7.68, 10.89], [1.92, 5.76, 13.24], [3.84, 7.68, 13.43], [3.84, 7.68, 15.26], [3.84, 7.68, 17.09], [1.92, 5.76, 17.28], [3.84, 7.68, 19.63], [1.92, 5.76, 19.83], [1.92, 5.76, 21.65], [1.92, 5.76, 23.48], [3.84, 7.68, 23.67], [1.92, 5.76, 26.03], [3.84, 7.68, 26.37], [3.83, 3.86, 27.91], [3.81, 3.82, 29.7], [1.9, 5.25, 30.44], [0.01, 11.53, 6.78], [1.92, 9.6, 7.07], [1.92, 9.6, 8.89], [1.92, 9.6, 10.71], [3.84, 11.52, 10.89], [1.92, 9.6, 13.24], [3.84, 11.52, 13.43], [3.84, 11.52, 15.26], [3.84, 11.52, 17.09], [1.92, 9.6, 17.28], [3.84, 11.52, 19.63], [1.92, 9.6, 19.83], [1.92, 9.6, 21.65], [1.92, 9.6, 23.48], [3.84, 11.52, 23.67], [1.92, 9.59, 26.12], [3.84, 11.52, 26.42], [3.84, 7.62, 28.19], [3.82, 7.81, 30.02], [1.9, 9.64, 30.45], [0.01, 0.0, 6.78], [1.92, 13.44, 7.07], [1.92, 13.45, 8.89], [1.92, 13.44, 10.71], [3.84, 15.36, 10.89], [1.92, 13.44, 13.24], [3.84, 15.36, 13.43], [3.84, 15.36, 15.26], [3.84, 15.36, 17.09], [1.92, 13.44, 17.28], [3.84, 15.36, 19.63], [1.92, 13.44, 19.83], [1.92, 13.44, 21.65], [1.92, 13.44, 23.48], [3.84, 15.36, 23.67], [1.92, 13.45, 26.02], [0.0, 15.35, 26.08], [3.83, 11.58, 28.24], [3.82, 11.57, 30.12], [1.9, 13.77, 30.14], [1.9, 4.5, 43.62], [3.82, 5.68, 42.5], [1.9, 7.24, 41.96], [3.82, 4.5, 40.37], [1.9, 8.2, 39.51], [3.82, 6.77, 38.63], [1.91, 4.25, 37.25], [3.83, 5.66, 36.32], [1.9, 7.09, 35.44], [3.83, 4.62, 33.91], [1.9, 8.33, 33.27], [3.82, 7.32, 32.07], [1.9, 14.75, 43.62], [3.82, 0.56, 42.5], [1.9, 2.12, 41.96], [3.82, 14.74, 40.37], [1.9, 3.08, 39.51], [3.82, 1.65, 38.63], [1.9, 14.42, 37.26], [3.83, 0.49, 36.4], [1.9, 1.94, 35.58], [3.83, 14.78, 34.06], [1.91, 3.13, 33.43], [3.83, 1.83, 32.55], [1.9, 9.62, 43.62], [3.82, 10.8, 42.5], [1.9, 12.36, 41.96], [3.82, 9.62, 40.37], [1.9, 13.32, 39.51], [3.82, 11.89, 38.63], [1.9, 9.31, 37.24], [3.82, 10.77, 36.37], [1.9, 12.19, 35.5], [3.82, 9.73, 34.03], [1.9, 13.3, 33.25], [3.82, 12.06, 32.21]], "relaxed_positions_A": [[0.01, 3.84, 6.78], [1.92, 1.92, 7.07], [1.92, 1.92, 8.89], [1.92, 1.92, 10.71], [3.84, 3.84, 10.89], [1.92, 1.92, 13.24], [3.84, 3.84, 13.43], [3.84, 3.84, 15.26], [3.84, 3.84, 17.09], [1.92, 1.92, 17.28], [3.84, 3.84, 19.63], [1.92, 1.92, 19.83], [1.92, 1.92, 21.65], [1.92, 1.92, 23.48], [3.84, 3.84, 23.67], [1.92, 1.93, 25.95], [-0.0, 3.85, 26.1], [3.83, 15.36, 27.86], [3.83, 0.02, 29.64], [1.91, 1.88, 29.88], [0.01, 7.68, 6.78], [1.92, 5.76, 7.07], [1.92, 5.76, 8.89], [1.92, 5.76, 10.71], [3.84, 7.68, 10.89], [1.92, 5.76, 13.24], [3.84, 7.68, 13.43], [3.84, 7.68, 15.26], [3.84, 7.68, 17.09], [1.92, 5.76, 17.28], [3.84, 7.68, 19.63], [1.92, 5.76, 19.83], [1.92, 5.76, 21.65], [1.92, 5.76, 23.48], [3.84, 7.68, 23.67], [1.92, 5.76, 26.04], [3.84, 7.69, 26.36], [3.83, 3.88, 27.91], [3.83, 3.82, 29.7], [1.91, 5.18, 30.54], [0.01, 11.53, 6.78], [1.92, 9.6, 7.07], [1.92, 9.6, 8.89], [1.92, 9.6, 10.71], [3.84, 11.52, 10.89], [1.92, 9.6, 13.24], [3.84, 11.52, 13.43], [3.84, 11.52, 15.26], [3.84, 11.52, 17.09], [1.92, 9.6, 17.28], [3.84, 11.52, 19.63], [1.92, 9.6, 19.83], [1.92, 9.6, 21.65], [1.92, 9.6, 23.48], [3.84, 11.52, 23.67], [1.92, 9.59, 26.13], [3.84, 11.52, 26.45], [3.84, 7.65, 28.19], [3.83, 7.96, 30.0], [1.91, 9.69, 30.47], [0.01, 0.0, 6.78], [1.92, 13.44, 7.07], [1.92, 13.45, 8.89], [1.92, 13.44, 10.71], [3.84, 15.36, 10.89], [1.92, 13.44, 13.24], [3.84, 15.36, 13.43], [3.84, 15.36, 15.26], [3.84, 15.36, 17.09], [1.92, 13.44, 17.28], [3.84, 15.36, 19.63], [1.92, 13.44, 19.83], [1.92, 13.44, 21.65], [1.92, 13.44, 23.48], [3.84, 15.36, 23.67], [1.92, 13.46, 26.03], [-0.0, 15.34, 26.07], [3.83, 11.62, 28.27], [3.82, 11.64, 30.14], [1.91, 13.79, 30.17], [1.9, 4.48, 43.62], [3.82, 5.66, 42.5], [1.91, 7.22, 41.96], [3.83, 4.48, 40.37], [1.91, 8.18, 39.51], [3.83, 6.75, 38.63], [1.91, 4.2, 37.26], [3.83, 5.63, 36.35], [1.91, 7.06, 35.44], [3.83, 4.57, 33.94], [1.91, 8.27, 33.27], [3.83, 7.33, 32.03], [1.9, 14.72, 43.62], [3.82, 0.53, 42.5], [1.91, 2.1, 41.96], [3.83, 14.72, 40.37], [1.91, 3.06, 39.51], [3.83, 1.62, 38.63], [1.91, 14.41, 37.26], [3.83, 0.48, 36.4], [1.91, 1.92, 35.55], [3.83, 14.78, 34.0], [1.91, 3.11, 33.38], [3.83, 1.85, 32.49], [1.9, 9.6, 43.62], [3.82, 10.78, 42.5], [1.91, 12.34, 41.96], [3.83, 9.6, 40.37], [1.91, 13.3, 39.51], [3.83, 11.87, 38.63], [1.91, 9.29, 37.24], [3.83, 10.74, 36.38], [1.91, 12.16, 35.49], [3.83, 9.66, 34.02], [1.91, 13.27, 33.26], [3.83, 12.07, 32.25]], "largest_force_eV_per_A": 0.021}, "notes_on_the_results": {"warnings": ["The slab of Sr₂ZnN₂ carries a field, by which its levels are put 0.18 eV lower at the interface than in its middle. The values are less sure for that.", "Alone, the slab of Sr₂ZnN₂ has states deep in its gap, as a face that isn't fully reconstructed does. Its bare levels, the dipole and the work may therefore be far from a real surface's, and so may the line-up where the crystals hardly bond."]}, "run_times": ["structure search with the learned potential PET-MAD and D3 (116 atoms): 141 s on 16 vCPUs (AMD EPYC).", "r²SCAN+rVV10 potentials and edges of a bulk crystal in our DFT code (5 atoms): 4 s on 16 vCPUs (AMD EPYC).", "HSE06 band edges of a bulk crystal in our DFT code (5 atoms): 6 s on 16 vCPUs (AMD EPYC).", "r²SCAN+rVV10 relaxation of a slab in our DFT code (116 atoms): 1,062 s on 16 vCPUs (AMD EPYC).", "r²SCAN+rVV10 single point of a slab in our DFT code (116 atoms): 1,438 s on 16 vCPUs (AMD EPYC).", "r²SCAN+rVV10 relaxation of a slab in our DFT code, 2 runs (36 to 80 atoms): 52 to 62 s each on 16 vCPUs (AMD EPYC).", "r²SCAN+rVV10 single point of a slab in our DFT code, 2 runs (36 to 80 atoms): 36 to 105 s each on 16 vCPUs (AMD EPYC, Intel Xeon)."]}